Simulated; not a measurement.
{"formula": "Lu3RuO7", "space_group": "Amm2", "property": "Bader charges", "method": {"name": "r²SCAN, with Bader's analysis of the density", "program": "our DFT code", "known_error": "In our tests on over 100 crystals, our DFT code's and VASP's mean charges of an element differed by 0.01 e in the median, and by about 0.3 e at most, in perchlorates, where our DFT code's match a calculation with all the electrons."}, "notes": ["Sites are numbered by element in the order of the structure's list, and are given only where an element's atoms differ by 0.05 e or more.", "A Bader charge is not an oxidation state: in a salt it's usually smaller, and in an alloy it also counts how the atoms share the space.", "Our own script averages the atoms' charges, and gives any maximum of the density on a bond between two like atoms of a non-metal or metalloid to those atoms.", "The remaining notes are on the crystal's structure and ground state.", "r²SCAN can choose the wrong magnetic order, or give one to a crystal that really has none."], "caution": "The crystal's structure or ground state is in some doubt; see the notes after the results.", "structure": {"cell": {"a": 7.199, "b": 10.224, "c": 7.316}, "sites": [["Lu", "4c", 0.2469, 0, 0], ["Lu", "4d", 0, 0.2225, 0.3291], ["Lu", "4e", 0.5, 0.2314, 0.752], ["Ru", "4c", 0.2514, 0, 0.5438], ["O", "2a", 0, 0, 0.4568], ["O", "2b", 0.5, 0, 0.6416], ["O", "4d", 0, 0.1356, 0.0605], ["O", "4e", 0.5, 0.1334, 0.0199], ["O", "8f", 0.2132, 0.1288, 0.7417], ["O", "8f", 0.2904, 0.1333, 0.3675]], "relaxed_in": "r²SCAN", "starting_structure": "a guess, made by putting other elements into another crystal's structure, and relaxing or resizing it with learned potentials"}, "values": {"mean_charges_e": {"Lu": 2.23, "Ru": 2.16, "O": -1.26}, "charges_of_unlike_sites_e": {"O1": -1.11, "O2": -1.12, "O3": -1.44, "O4": -1.44, "O5": -1.25, "O6": -1.17}, "mean_basin_volumes_Å3": {"Lu": 11.9, "Ru": 9.6, "O": 12.8}}, "ground_state": {"method": "r²SCAN", "program": "our DFT code", "energy_above_hull_meV_per_atom": 0, "magnetic_order": "antiferromagnetic"}, "notes_on_the_results": {"notes": ["The remaining notes are on the crystal's structure and ground state.", "The crystal's relaxation began in space group Cmcm with 22 atoms in the primitive cell, and didn't keep that symmetry.", "The pattern of the opposed spins is in doubt, since the order that was lowest in rougher runs seems to lack a change of structure by which the ground state gained.", "Without a U, the gap in r²SCAN of a compound with moments on an open d shell can be several times too narrow.", "The ground state leaves out spin–orbit coupling, which is strong on Ru, and can change or remove the moments, and with them the order and any gap."]}, "run_times": {"this_property": ["Our DFT code, r²SCAN single point with Bader charges (44 atoms, 108 k-points, spin-polarised): 2.6 min on 16 vCPUs (AMD EPYC)."]}}